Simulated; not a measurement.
{"formula": "ScTi3Rh12", "space_group": "P4/mmm", "property": "plasma frequency and Fermi velocity", "method": {"name": "r²SCAN", "program": "The DFT code and BoltzTraP2 26.3.1", "known_error": "In our tests on 28 metals, its plasma frequencies missed the measured ones by 13% in the median and were mostly too high, most of all in the magnets Fe and FeSn, at 1.7 and 2.6 times the measured."}, "notes": ["BoltzTraP2 interpolated the bands from 4075 irreducible k-points. The sums over the Fermi surface are at 300 K, without spin–orbit coupling. The plasma frequency is Drude's, unscreened. All electrons are taken to have one mean free path λ, which isn't calculated. Correlations that make electrons heavier are left out."], "values": {"plasma_frequency_eV": 5.25, "rms_fermi_velocity_1e5_m_per_s": 3.96, "resistivity_times_mean_free_path_1e-16_ohm_m2": 8.16, "lowest_plasma_frequency_eV": 4.75, "highest_plasma_frequency_eV": 5.48, "resistivity_times_mean_free_path_along_best_axis_1e-16_ohm_m2": 7.52, "resistivity_times_mean_free_path_along_worst_axis_1e-16_ohm_m2": 9.83}, "structure": {"cell": {"a": 3.838, "c": 15.376}, "sites": [["Sc", "1a", 0, 0, 0], ["Ti", "1b", 0, 0, 0.5], ["Ti", "2g", 0, 0, 0.2515], ["Rh", "1c", 0.5, 0.5, 0], ["Rh", "1d", 0.5, 0.5, 0.5], ["Rh", "2h", 0.5, 0.5, 0.253], ["Rh", "4i", 0, 0.5, 0.1311], ["Rh", "4i", 0, 0.5, 0.3764]], "relaxed_in": "r²SCAN", "starting_structure": "a guess, made by putting other elements into another crystal's structure, and relaxing or resizing it with learned potentials"}, "ground_state": {"method": "r²SCAN", "program": "dft", "energy_above_hull_meV_per_atom": 3, "magnetic_order": "none"}, "notes_on_the_results": {"notes": ["The plasma frequency is 5.48 eV in the ab plane and 4.75 along c, with a root mean square of 5.25. On their own k-mesh, these sums have 0.95 states per eV and atom at the Fermi level.", "The resistivity times λ is 7.52 × 10⁻¹⁶ Ω m² in the ab plane and 9.83 along c, with a harmonic mean of 8.16."]}, "run_times": {"this_property": ["r²SCAN single point with band energies, 19 runs (16 atoms, 200 k-points): from 13 s (bands at 45 k-points) to 78 s (bands at 582 k-points) on 16 vCPUs, summing to 12 min.", "BoltzTraP2, band interpolation and Boltzmann transport, 5 runs (16 atoms, 20 bands): from 6 s (45 irreducible k-points) to 24 s (1,539 irreducible k-points) on 4 vCPUs (AMD EPYC), summing to 54 s.", "BoltzTraP2, band interpolation and Boltzmann transport (16 atoms, 20 bands, 4,075 irreducible k-points): 1.7 min on 32 vCPUs (AMD EPYC).", "Together these used 4.1 vCPU-hours."]}}